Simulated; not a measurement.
{"title": "Native point defects in AuAl", "crystal": {"formula": "AuAl", "structure": "space group P2_1/m", "space group": "P2_1/m (11)", "r²SCAN conventional cell's edges in Å, and its angles": [6.331, 3.42, 6.349, 90.0, 92.222, 90.0]}, "method": "Plane-wave PAW DFT in our DFT code, in a periodic cell of 96 sites, at the perfect crystal's lattice at 0 K, with no spin–orbit coupling or zero-point energy. The learned potential PET-MAD proposed the starting structures, and gives none of the values. Structures and vibrations are r²SCAN's, without spin, with 0.25 eV of Gaussian smearing and k-points about 0.25 Å⁻¹ apart. Energies are single points on an interpolated mesh that is three times as fine, extrapolated from 0.15 eV of smearing to none, each with a search for lower electronic and magnetic states at 0.34 Å⁻¹. PBEsol and RPBE take those structures, scaled to their own volumes of the crystal. The smooth cutoff's middle is 420 eV in r²SCAN and 360 eV in the others. Each energy is corrected to zero pressure, by r²SCAN's stress and bulk modulus. The vibrations of 7 higher forms were run separately, in 45 minutes on an H100, and aren't among its listed runs.", "lab_check": "This method missed its lab check. The main method differed from the measured values of 12 energies of vacancies' formation and migration by 12% on average; 5 elements' activation energies of self-diffusion by 3% on average; 5 elements' diffusion coefficients at high temperatures by a factor of 6.9 on average (all too low); 7 tracers' activation energies in compounds by 27% on average (5 too high); and 4 tracers' diffusion coefficients in compounds by a factor of 110 on average (all too low). Those are in Al, Co, Cu, Mo, MoSi2, Ni2Si, Ni3Al, NiAl, TiAl and W, and we found no firm value for Ru, Rh or Ir. Only the compounds' tracers were outside our limits. Compounds were taken as exactly stoichiometric, though a slight excess of one element can move their energies by more than these misses.", "our_tests": "In r²SCAN, in five or six crystals of high symmetry, cells of over twice the size moved 24 single defects' formation energies by 2% on average (0.13 eV at most), and 10 vacancies' barriers by 2% (0.08 eV). One of those cells' 9 searches for an interstitial missed its lowest form, by 0.2 eV. Denser k-points moved such energies by under 1% on average, and prefactors by up to threefold. A second search, on another potential, repeated 20 of 20 defects' barriers, and VASP's single points differed on 13 by under 1% on average (0.04 eV at most). A search can still miss a lower form or route. ", "about": "Defects are dilute and in equilibrium, which a real film may be far from at 400 °C or less. All methods take their entropies from r²SCAN's classical harmonic vibrations, with any under 0.7 THz raised to that, and with an even thermal expansion to first order. Electrons' and spins' entropies are left out. A compound's formation energies are effective ones: the slope of the Arrhenius plot of a defect's number at 300 °C, at a fixed composition, which is about zero for the defect that holds an excess. An excess of either element is held in solution, though a real crystal may shed it as another phase. Lengths are in Å, volumes in Å³, charges in e and moments in μB. Bader charges are rough, and are left out where the program found their basins unstable.", "search": "Each unlike site's vacancy or antisite was shaken, and an extra atom was tried in the holes and as dumbbells. DFT relaxed the lowest few of each. A compound's vacancy may fall lower by taking in an atom of the other element, which isn't sought here.", "supercell": [[12.6613, 0.0, 0.0009], [0.4934, 0.0, -12.6877], [6.084, 10.2602, 6.3443]], "perfect crystal, in r²SCAN": {"Al": {"mean Bader charge": 1.92, "mean Bader volume": 7.05}, "Au": {"mean Bader charge": -1.92, "mean Bader volume": 27.25}}, "sets of far-apart defects that keep the composition, eV": {"the vacancies of one formula unit": {"r²SCAN": 1.54, "PBEsol": 1.82, "RPBE": 1.32}, "one antisite of each kind": {"r²SCAN": 1.94, "PBEsol": 1.93, "RPBE": 1.72}, "Au's vacancy and interstitial": {"r²SCAN": 2.58, "PBEsol": 2.56, "RPBE": 2.29}, "Al's vacancy and interstitial": {"r²SCAN": 2.75, "PBEsol": 2.88, "RPBE": 2.38}}, "defects": [{"defect": "Al vacancy", "stoichiometric": {"effective formation energy, eV": {"r²SCAN": 0.79, "PBEsol": 0.91, "RPBE": 0.67}, "log10 of its share of the sites at 400 °C": {"r²SCAN": -5.7, "PBEsol": -6.8, "RPBE": -4.8}}, "0.2 at.% more Al": {"effective formation energy, eV": {"r²SCAN": 1.22, "PBEsol": 1.39, "RPBE": 1.02}, "log10 of its share of the sites at 400 °C": {"r²SCAN": -7.5, "PBEsol": -8.9, "RPBE": -6.0}}, "0.2 at.% more Au": {"effective formation energy, eV": {"r²SCAN": 0.23, "PBEsol": 0.42, "RPBE": 0.11}, "log10 of its share of the sites at 400 °C": {"r²SCAN": -3.3, "PBEsol": -4.7, "RPBE": -2.7}}, "r²SCAN relaxation volume": -6.9, "in r²SCAN": {"parts": [{"part": "Al vacancy", "site's multiplicity and symmetry": "2, m", "neighbours": {"Au": "3 at 2.52, 3 at 2.71", "Al": "2 at 2.78"}, "neighbours in the perfect cell": {"Au": "2 at 2.59, 1 at 2.61, 1 at 2.63, 2 at 2.74", "Al": "2 at 2.93"}, "neighbours' mean Bader charges": {"Au": -1.69, "Al": 1.9}}]}, "structure": {"elements, in order": "Al47Au48", "positions": [[5.8654, 2.5657, -1.1267], [13.386, 0.8902, -5.1737], [2.9362, 0.971, -2.1397], [6.1216, 2.5654, -7.4646], [13.5911, 0.8402, -11.5733], [3.9319, 2.5653, -10.654], [3.1507, 0.9075, -8.346], [12.1814, 2.5653, -1.1464], [7.0229, 0.8645, -5.1863], [10.013, 2.5647, -4.2806], [9.205, 0.8279, -2.0546], [12.5052, 2.5654, -7.488], [7.2554, 0.8439, -11.5523], [10.2645, 2.5651, -10.6421], [9.4883, 0.8618, -8.3852], [12.2009, 6.0008, -1.1434], [7.0228, 4.2657, -5.186], [9.996, 6.022, -4.3124], [9.2044, 4.3017, -2.0551], [12.4716, 5.983, -7.4548], [6.7612, 4.2861, 1.1358], [9.7377, 5.9824, 2.0314], [9.4879, 4.2684, -8.3851], [12.2052, 9.4144, -1.1306], [7.0407, 7.7141, -5.2086], [9.9917, 9.4249, -4.3007], [9.2469, 7.7346, -2.0264], [11.9434, 9.4119, 5.1544], [6.7865, 7.6957, 1.1388], [9.8126, 9.4872, 2.0765], [8.9924, 7.7013, 4.2831], [5.859, 5.9779, -1.1898], [13.3852, 4.24, -5.1734], [16.3898, 5.9038, -4.2668], [2.9365, 4.158, -2.1405], [6.1216, 5.976, -7.4745], [13.0972, 4.2902, 1.1146], [16.0748, 5.9653, 2.0435], [3.1495, 4.2233, -8.3462], [5.8944, 9.4068, -1.1113], [13.3637, 7.6947, -5.2045], [16.3155, 9.408, -4.3119], [15.5695, 7.6885, -2.0602], [5.6239, 9.3893, 5.2002], [13.1243, 7.676, 1.1353], [16.0803, 9.3684, 2.0315], [15.3309, 7.6558, 4.3178], [1.9533, 2.5655, -0.1176], [4.6284, 0.8758, -6.1956], [13.8748, 2.5647, -3.1386], [5.2676, 0.9694, -3.2009], [2.2484, 2.5657, -6.3828], [4.3492, 0.835, 0.1058], [14.2121, 2.5648, -9.5338], [5.5121, 0.8578, -9.5166], [8.2788, 2.5654, -0.1095], [10.9703, 0.8738, -6.218], [7.6533, 2.5643, -3.1496], [11.5619, 0.8094, -3.1955], [8.5559, 2.5647, -6.4569], [10.68, 0.849, 0.1068], [7.8908, 2.565, -9.4925], [11.8425, 0.8332, -9.5368], [8.2814, 5.9876, -0.1371], [10.9696, 4.2562, -6.2177], [7.6433, 6.0417, -3.1556], [11.5613, 4.3205, -3.1955], [8.5447, 5.9764, -6.4714], [10.6796, 4.2814, 0.1066], [7.3948, 5.9789, 3.1973], [11.8424, 4.2971, -9.537], [8.309, 9.4313, -0.0819], [10.9416, 7.7089, -6.2293], [7.6536, 9.4419, -3.1357], [11.6044, 7.7123, -3.2001], [8.5402, 9.4212, -6.4986], [10.6975, 7.7122, 0.1381], [7.4091, 9.4282, 3.1989], [11.3528, 7.6675, 3.1422], [14.6238, 5.9685, -0.1548], [4.6282, 4.2554, -6.196], [13.9865, 5.9612, -3.1448], [5.269, 4.1627, -3.2006], [14.886, 5.9597, -6.425], [4.3486, 4.2954, 0.106], [13.7367, 5.9499, 3.2085], [5.5117, 4.2728, -9.5161], [14.6285, 9.4137, -0.1272], [17.2752, 7.6779, -6.2053], [13.9726, 9.4114, -3.1461], [5.2692, 7.7237, -3.2018], [14.8594, 9.4022, -6.4805], [17.0253, 7.6809, 0.1151], [13.7272, 9.3491, 3.1884], [5.0267, 7.6777, 3.1433]]}}, {"defect": "Al vacancy", "stoichiometric": {"effective formation energy, eV": {"r²SCAN": 0.97, "PBEsol": 1.11, "RPBE": 0.82}, "log10 of its share of the sites at 400 °C": {"r²SCAN": -6.9, "PBEsol": -8.1, "RPBE": -5.7}}, "0.2 at.% more Al": {"effective formation energy, eV": {"r²SCAN": 1.4, "PBEsol": 1.6, "RPBE": 1.16}, "log10 of its share of the sites at 400 °C": {"r²SCAN": -8.7, "PBEsol": -10.2, "RPBE": -6.9}}, "0.2 at.% more Au": {"effective formation energy, eV": {"r²SCAN": 0.41, "PBEsol": 0.63, "RPBE": 0.26}, "log10 of its share of the sites at 400 °C": {"r²SCAN": -4.5, "PBEsol": -6.0, "RPBE": -3.7}}, "r²SCAN relaxation volume": -5.2, "in r²SCAN": {"parts": [{"part": "Al vacancy", "site's multiplicity and symmetry": "2, m", "neighbours": {"Au": "2 at 2.59, 1 at 2.65, 1 at 2.69, 2 at 2.73", "Al": "2 at 2.85"}, "neighbours in the perfect cell": {"Au": "2 at 2.61, 1 at 2.62, 1 at 2.67, 2 at 2.74", "Al": "2 at 2.99"}, "neighbours' mean Bader charges": {"Au": -1.71, "Al": 1.87}}]}}, {"defect": "Au vacancy", "stoichiometric": {"effective formation energy, eV": {"r²SCAN": 0.75, "PBEsol": 0.91, "RPBE": 0.65}, "log10 of its share of the sites at 400 °C": {"r²SCAN": -6.0, "PBEsol": -7.0, "RPBE": -5.3}}, "0.2 at.% more Al": {"effective formation energy, eV": {"r²SCAN": 0.33, "PBEsol": 0.42, "RPBE": 0.3}, "log10 of its share of the sites at 400 °C": {"r²SCAN": -4.2, "PBEsol": -4.9, "RPBE": -4.0}}, "0.2 at.% more Au": {"effective formation energy, eV": {"r²SCAN": 1.31, "PBEsol": 1.39, "RPBE": 1.21}, "log10 of its share of the sites at 400 °C": {"r²SCAN": -8.4, "PBEsol": -9.1, "RPBE": -7.3}}, "r²SCAN relaxation volume": -7.2, "in r²SCAN": {"parts": [{"part": "Au vacancy", "site's multiplicity and symmetry": "2, m", "neighbours": {"Al": "2 at 2.33, 1 at 2.57, 1 at 2.65, 2 at 2.74", "Au": "2 at 2.85, 1 at 3.08"}, "neighbours in the perfect cell": {"Al": "2 at 2.59, 1 at 2.63, 1 at 2.67, 2 at 2.74", "Au": "2 at 2.93, 1 at 3.09"}, "neighbours' mean Bader charges": {"Al": 1.72, "Au": -2.14}}]}, "structure": {"elements, in order": "Al48Au47", "positions": [[5.8904, 2.5651, -1.1487], [13.376, 0.8277, -5.1762], [3.7012, 2.5651, -4.2814], [2.8005, 1.1045, -2.1162], [6.117, 2.5649, -7.4822], [13.5964, 0.8634, -11.5332], [3.9229, 2.5649, -10.6426], [3.1449, 0.8585, -8.377], [12.2852, 2.5652, -1.2112], [7.0246, 0.8557, -5.21], [9.9955, 2.565, -4.3094], [9.2383, 0.8587, -2.0472], [12.4681, 2.5653, -7.4507], [7.2545, 0.8529, -11.5551], [10.2509, 2.565, -10.6278], [9.4728, 0.8442, -8.3868], [12.1951, 5.9492, -1.1413], [7.0247, 4.2743, -5.21], [10.0346, 5.9686, -4.2963], [9.2379, 4.2715, -2.0469], [12.4608, 5.9916, -7.4846], [6.7611, 4.277, 1.1325], [9.7586, 5.9882, 2.0502], [9.4728, 4.2857, -8.3869], [12.2115, 9.3972, -1.1305], [7.0292, 7.7143, -5.2097], [10.0142, 9.4114, -4.3159], [9.2659, 7.6892, -2.056], [11.9626, 9.4007, 5.2093], [6.7877, 7.7065, 1.1435], [9.7138, 9.4435, 2.057], [8.9454, 7.7446, 4.2919], [5.8785, 5.9895, -1.135], [13.376, 4.3023, -5.176], [16.2911, 5.9467, -4.2865], [2.8008, 4.0259, -2.1163], [6.1274, 5.993, -7.4749], [13.103, 4.2671, 1.1545], [16.098, 5.9786, 2.0285], [3.145, 4.2713, -8.377], [5.8835, 9.3985, -1.1413], [13.3652, 7.6839, -5.2002], [16.336, 9.402, -4.2933], [15.5229, 7.6454, -2.0516], [5.6178, 9.4411, 5.202], [13.1132, 7.6757, 1.1349], [16.1189, 9.4218, 2.048], [15.3496, 7.701, 4.2882], [1.9415, 2.5653, -0.1296], [4.608, 0.8486, -6.2226], [5.296, 0.8249, -3.1858], [2.1843, 2.5651, -6.338], [4.3476, 0.8652, 0.0668], [14.2137, 2.565, -9.4525], [5.5134, 0.8489, -9.5404], [8.2856, 2.5649, -0.1153], [10.9488, 0.8492, -6.2226], [7.6397, 2.5649, -3.1557], [11.6274, 0.9415, -3.1912], [8.5383, 2.565, -6.4754], [10.7009, 0.8935, 0.1203], [7.8842, 2.5648, -9.4952], [11.8422, 0.8497, -9.5242], [8.2936, 5.9742, -0.1197], [10.9486, 4.2811, -6.2226], [7.6605, 6.0036, -3.1545], [11.6269, 4.1889, -3.1911], [8.5419, 5.9881, -6.4534], [10.7007, 4.2368, 0.1203], [7.3909, 5.9989, 3.1971], [11.8423, 4.2802, -9.5242], [8.3028, 9.3775, -0.1471], [10.9355, 7.6973, -6.2374], [7.6412, 9.3925, -3.1536], [11.6233, 7.6837, -3.1989], [8.5372, 9.4301, -6.4698], [10.6988, 7.6885, 0.1282], [7.3895, 9.5552, 3.2289], [11.3282, 7.7279, 3.1504], [14.6213, 5.9602, -0.1256], [4.608, 4.2813, -6.2226], [13.9668, 5.8347, -3.1145], [5.2963, 4.3051, -3.186], [14.8802, 6.0126, -6.4906], [4.3477, 4.2648, 0.0669], [13.7251, 5.9974, 3.191], [5.5134, 4.2809, -9.5405], [14.626, 9.402, -0.1088], [17.2762, 7.7018, -6.2154], [13.9683, 9.3911, -3.1462], [5.2443, 7.6623, -3.194], [14.8712, 9.4162, -6.4633], [17.0195, 7.6929, 0.107], [13.7445, 9.3869, 3.1897], [5.0457, 7.7063, 3.1446]]}}, {"defect": "Au vacancy", "stoichiometric": {"effective formation energy, eV": {"r²SCAN": 0.87, "PBEsol": 0.98, "RPBE": 0.75}, "log10 of its share of the sites at 400 °C": {"r²SCAN": -6.6, "PBEsol": -7.3, "RPBE": -5.8}}, "0.2 at.% more Al": {"effective formation energy, eV": {"r²SCAN": 0.44, "PBEsol": 0.5, "RPBE": 0.4}, "log10 of its share of the sites at 400 °C": {"r²SCAN": -4.8, "PBEsol": -5.3, "RPBE": -4.5}}, "0.2 at.% more Au": {"effective formation energy, eV": {"r²SCAN": 1.42, "PBEsol": 1.47, "RPBE": 1.3}, "log10 of its share of the sites at 400 °C": {"r²SCAN": -9.0, "PBEsol": -9.4, "RPBE": -7.8}}, "r²SCAN relaxation volume": -7.2, "in r²SCAN": {"parts": [{"part": "Au vacancy", "site's multiplicity and symmetry": "2, m", "neighbours": {"Al": "2 at 2.44, 1 at 2.52, 1 at 2.59, 2 at 2.66", "Au": "2 at 2.90, 1 at 3.02"}, "neighbours in the perfect cell": {"Al": "4 at 2.61, 2 at 2.74", "Au": "2 at 2.96, 1 at 3.09"}, "neighbours' mean Bader charges": {"Al": 1.73, "Au": -2.11}}]}}, {"defect": "Al on Au's site", "stoichiometric": {"effective formation energy, eV": {"r²SCAN": 0.85, "PBEsol": 0.97, "RPBE": 0.68}, "log10 of its share of the sites at 400 °C": {"r²SCAN": -6.6, "PBEsol": -7.1, "RPBE": -5.4}}, "0.2 at.% more Al": {"effective formation energy, eV": {"r²SCAN": -0.01, "PBEsol": 0.0, "RPBE": -0.01}, "log10 of its share of the sites at 400 °C": {"r²SCAN": -3.0, "PBEsol": -3.0, "RPBE": -2.9}}, "0.2 at.% more Au": {"effective formation energy, eV": {"r²SCAN": 1.96, "PBEsol": 1.94, "RPBE": 1.8}, "log10 of its share of the sites at 400 °C": {"r²SCAN": -11.3, "PBEsol": -11.3, "RPBE": -9.5}}, "r²SCAN relaxation volume": 1.1, "in r²SCAN": {"parts": [{"part": "Al on Au's site", "site's multiplicity and symmetry": "2, m", "neighbours": {"Au": "2 at 2.73, 1 at 2.75, 2 at 3.32", "Al": "1 at 2.75, 5 at 2.78"}, "Bader charge": 0.71, "Bader volume": 13.6}]}, "structure": {"elements, in order": "Al49Au47", "positions": [[5.8948, 2.5654, -1.1952], [13.385, 0.8863, -5.1867], [3.6637, 2.5655, -4.2953], [2.9906, 0.7089, -2.1552], [6.1324, 2.5637, -7.4903], [13.5616, 0.9043, -11.5181], [3.9407, 2.5645, -10.5313], [3.1398, 0.8311, -8.3747], [12.1299, 2.5638, -1.0853], [7.0451, 0.8553, -5.2355], [10.0136, 2.5654, -4.3092], [9.2469, 0.8654, -2.0529], [12.4704, 2.5648, -7.4571], [7.2404, 0.8829, -11.5551], [10.2245, 2.5654, -10.6387], [9.4691, 0.8593, -8.3815], [12.2348, 5.9475, -1.1639], [7.0452, 4.2747, -5.2375], [10.0283, 5.9756, -4.2775], [9.2484, 4.2656, -2.052], [12.4567, 5.9885, -7.4683], [6.7469, 4.249, 1.1322], [9.752, 5.9804, 2.0731], [9.47, 4.2711, -8.3797], [12.2162, 9.3874, -1.1076], [7.0537, 7.735, -5.2128], [9.9821, 9.4151, -4.3033], [9.2311, 7.6881, -2.0413], [11.9226, 9.4652, 5.2217], [6.7543, 7.6661, 1.1145], [9.7904, 9.3556, 1.9937], [8.9847, 7.7041, 4.305], [5.8389, 5.9258, -1.1229], [13.3849, 4.2432, -5.1852], [16.3666, 6.0348, -4.3499], [2.9896, 4.4204, -2.1555], [6.1326, 6.0044, -7.4518], [13.0688, 4.2249, 1.1719], [16.0671, 5.9761, 2.0417], [3.1379, 4.298, -8.377], [5.879, 9.4002, -1.1247], [13.3326, 7.7225, -5.2301], [16.3291, 9.4086, -4.2699], [15.5623, 7.6857, -2.0369], [5.6571, 9.4413, 5.1796], [13.1385, 7.6562, 1.13], [16.1108, 9.4144, 2.0668], [15.3156, 7.7028, 4.3046], [2.1041, 2.5651, -0.2838], [4.6166, 0.8668, -6.23], [14.0475, 2.5637, -2.9361], [5.3021, 0.8319, -3.2526], [2.2232, 2.5657, -6.4741], [4.2889, 0.9834, 0.1211], [14.2254, 2.5632, -9.5043], [5.5166, 0.8114, -9.5245], [8.286, 2.5652, -0.1335], [10.9537, 0.8428, -6.2135], [7.6521, 2.567, -3.1769], [11.6335, 0.8849, -3.19], [8.559, 2.5639, -6.4788], [10.6607, 0.8181, 0.1467], [7.8638, 2.5666, -9.4946], [11.8355, 0.8735, -9.5076], [8.2662, 5.9618, -0.1122], [10.9533, 4.2865, -6.2128], [7.6529, 5.9839, -3.1425], [11.6342, 4.2454, -3.1889], [8.5516, 5.9986, -6.447], [10.662, 4.3109, 0.1469], [7.396, 5.988, 3.1987], [11.8366, 4.2561, -9.5069], [8.2938, 9.3844, -0.1156], [10.9204, 7.7047, -6.2236], [7.6282, 9.3928, -3.138], [11.591, 7.7237, -3.1942], [8.5378, 9.5126, -6.4626], [10.7143, 7.6314, 0.1107], [7.3847, 9.3667, 3.1424], [11.3609, 7.6897, 3.1594], [14.621, 5.8743, -0.1174], [4.6175, 4.2627, -6.2327], [13.9617, 6.0253, -3.2001], [5.3015, 4.2995, -3.2534], [14.8713, 6.0024, -6.4598], [4.2892, 4.147, 0.1211], [13.7128, 6.0001, 3.2058], [5.5155, 4.3187, -9.5233], [14.6356, 9.3941, -0.1038], [17.2903, 7.7582, -6.2312], [13.9735, 9.4003, -3.1453], [5.2773, 7.6998, -3.1839], [14.8425, 9.4306, -6.4551], [17.003, 7.6848, 0.1219], [13.7362, 9.405, 3.2025], [5.0142, 7.6686, 3.1502]]}}, {"defect": "Al on Au's site", "stoichiometric": {"effective formation energy, eV": {"r²SCAN": 0.86, "PBEsol": 0.96, "RPBE": 0.7}, "log10 of its share of the sites at 400 °C": {"r²SCAN": -6.7, "PBEsol": -7.2, "RPBE": -5.6}}, "0.2 at.% more Al": {"effective formation energy, eV": {"r²SCAN": 0.0, "PBEsol": 0.0, "RPBE": 0.01}, "log10 of its share of the sites at 400 °C": {"r²SCAN": -3.1, "PBEsol": -3.0, "RPBE": -3.1}}, "0.2 at.% more Au": {"effective formation energy, eV": {"r²SCAN": 1.97, "PBEsol": 1.94, "RPBE": 1.82}, "log10 of its share of the sites at 400 °C": {"r²SCAN": -11.4, "PBEsol": -11.4, "RPBE": -9.7}}, "r²SCAN relaxation volume": 0.6, "in r²SCAN": {"parts": [{"part": "Al on Au's site", "site's multiplicity and symmetry": "2, m", "neighbours": {"Au": "2 at 2.70, 1 at 2.91, 2 at 3.32", "Al": "1 at 2.73, 2 at 2.75, 1 at 2.77, 2 at 2.89"}, "Bader charge": 0.68, "Bader volume": 13.8}]}}, {"defect": "Au on Al's site", "stoichiometric": {"effective formation energy, eV": {"r²SCAN": 1.09, "PBEsol": 0.96, "RPBE": 1.04}, "log10 of its share of the sites at 400 °C": {"r²SCAN": -7.7, "PBEsol": -7.1, "RPBE": -7.3}}, "0.2 at.% more Al": {"effective formation energy, eV": {"r²SCAN": 1.94, "PBEsol": 1.93, "RPBE": 1.73}, "log10 of its share of the sites at 400 °C": {"r²SCAN": -11.4, "PBEsol": -11.3, "RPBE": -9.8}}, "0.2 at.% more Au": {"effective formation energy, eV": {"r²SCAN": -0.03, "PBEsol": -0.01, "RPBE": -0.08}, "log10 of its share of the sites at 400 °C": {"r²SCAN": -3.0, "PBEsol": -2.9, "RPBE": -3.2}}, "r²SCAN relaxation volume": 3.2, "in r²SCAN": {"parts": [{"part": "Au on Al's site", "site's multiplicity and symmetry": "2, m", "neighbours": {"Al": "2 at 2.78, 2 at 3.33", "Au": "2 at 2.80, 1 at 2.81, 1 at 2.85, 2 at 2.87"}, "Bader charge": -0.49, "Bader volume": 21.3}]}, "structure": {"elements, in order": "Al47Au49", "positions": [[13.3634, 0.8518, -5.1977], [3.7171, 2.5647, -4.286], [2.9704, 0.8624, -2.0148], [6.1372, 2.5654, -7.5214], [13.6262, 0.8189, -11.5369], [3.9008, 2.5653, -10.6353], [3.1318, 0.8597, -8.39], [12.2069, 2.5646, -1.1229], [7.0229, 0.8465, -5.2357], [10.0466, 2.5651, -4.3032], [9.2397, 0.8848, -2.0462], [12.4746, 2.5655, -7.4712], [7.2073, 0.972, -11.6438], [10.3022, 2.565, -10.5965], [9.4683, 0.8576, -8.3896], [12.2074, 6.0296, -1.1437], [7.0222, 4.2833, -5.235], [10.0196, 5.9837, -4.3085], [9.2399, 4.2451, -2.0472], [12.449, 6.0003, -7.4622], [6.7135, 4.1574, 1.0448], [9.7686, 5.9961, 2.0547], [9.4679, 4.2728, -8.3901], [12.212, 9.4023, -1.1523], [7.0051, 7.6621, -5.1907], [9.9621, 9.3474, -4.2587], [9.2309, 7.6624, -2.0259], [11.9503, 9.4989, 5.1947], [6.7806, 7.6809, 1.13], [9.7365, 9.401, 2.0353], [8.9692, 7.6792, 4.2801], [5.8658, 5.8901, -1.1499], [13.3637, 4.2787, -5.1985], [16.3147, 5.9894, -4.3078], [2.9698, 4.268, -2.0151], [6.128, 5.987, -7.4972], [13.1326, 4.3119, 1.1505], [16.0463, 6.0424, 2.0848], [3.1318, 4.2713, -8.3893], [5.8719, 9.3907, -1.1187], [13.3569, 7.7099, -5.2128], [16.346, 9.3943, -4.2882], [15.5465, 7.7107, -2.0637], [5.6292, 9.361, 5.1994], [13.0895, 7.7278, 1.1536], [16.1035, 9.4069, 2.0356], [15.3153, 7.7275, 4.3171], [1.9478, 2.5651, -0.105], [4.61, 0.8694, -6.251], [14.011, 2.565, -3.1228], [5.2699, 0.7987, -3.2541], [2.2131, 2.5644, -6.4388], [4.2241, 0.7228, 0.2552], [14.202, 2.566, -9.4923], [5.5071, 0.8413, -9.543], [8.4916, 2.5657, -0.0692], [10.9495, 0.8647, -6.2265], [7.6915, 2.5647, -3.2458], [11.6153, 0.8536, -3.1793], [8.5449, 2.5654, -6.4677], [10.7394, 0.7957, 0.1202], [7.885, 2.5645, -9.5449], [11.8516, 0.8404, -9.5188], [8.2707, 5.9285, -0.0967], [10.9492, 4.266, -6.2268], [7.6594, 5.9701, -3.155], [11.6153, 4.2766, -3.1796], [8.549, 5.9846, -6.4716], [10.7402, 4.3342, 0.119], [7.3898, 5.9679, 3.1552], [11.8511, 4.29, -9.5191], [8.2895, 9.3955, -0.1223], [10.9488, 7.7257, -6.2403], [7.6282, 9.3846, -3.121], [11.6118, 7.6849, -3.1978], [8.4937, 9.3281, -6.4731], [10.6776, 7.7036, 0.1319], [7.4076, 9.4394, 3.2068], [11.3478, 7.7208, 3.1684], [14.5788, 6.0623, -0.1294], [4.609, 4.2607, -6.25], [13.9845, 5.9512, -3.1375], [5.2704, 4.3303, -3.2531], [14.8668, 5.9969, -6.4656], [4.2244, 4.4062, 0.2542], [13.7119, 6.0056, 3.223], [5.5073, 4.2889, -9.5427], [14.6336, 9.4053, -0.1278], [17.2553, 7.6861, -6.2123], [13.9671, 9.4228, -3.1876], [5.264, 7.6702, -3.1755], [14.8487, 9.4606, -6.4397], [17.0336, 7.6647, 0.1037], [13.7433, 9.4201, 3.1892], [5.0347, 7.7056, 3.1447], [5.8606, 2.5634, -1.0661]]}}, {"defect": "Au on Al's site", "stoichiometric": {"effective formation energy, eV": {"r²SCAN": 1.12, "PBEsol": 0.99, "RPBE": 1.06}, "log10 of its share of the sites at 400 °C": {"r²SCAN": -7.9, "PBEsol": -7.3, "RPBE": -7.4}}, "0.2 at.% more Al": {"effective formation energy, eV": {"r²SCAN": 1.97, "PBEsol": 1.95, "RPBE": 1.76}, "log10 of its share of the sites at 400 °C": {"r²SCAN": -11.5, "PBEsol": -11.4, "RPBE": -9.9}}, "0.2 at.% more Au": {"effective formation energy, eV": {"r²SCAN": 0.0, "PBEsol": 0.01, "RPBE": -0.05}, "log10 of its share of the sites at 400 °C": {"r²SCAN": -3.1, "PBEsol": -3.1, "RPBE": -3.4}}, "r²SCAN relaxation volume": 3.5, "in r²SCAN": {"parts": [{"part": "Au on Al's site", "site's multiplicity and symmetry": "2, m", "neighbours": {"Al": "2 at 2.72, 2 at 3.33", "Au": "4 at 2.79, 2 at 2.89"}, "Bader charge": -0.57, "Bader volume": 21.3}]}}, {"defect": "Al interstitial", "stoichiometric": {"effective formation energy, eV": {"r²SCAN": 1.96, "PBEsol": 1.97, "RPBE": 1.71}, "log10 of its share of the sites at 400 °C": {"r²SCAN": -13.2, "PBEsol": -13.1, "RPBE": -11.4}}, "0.2 at.% more Al": {"effective formation energy, eV": {"r²SCAN": 1.54, "PBEsol": 1.49, "RPBE": 1.37}, "log10 of its share of the sites at 400 °C": {"r²SCAN": -11.4, "PBEsol": -11.0, "RPBE": -10.1}}, "0.2 at.% more Au": {"effective formation energy, eV": {"r²SCAN": 2.52, "PBEsol": 2.46, "RPBE": 2.27}, "log10 of its share of the sites at 400 °C": {"r²SCAN": -15.6, "PBEsol": -15.2, "RPBE": -13.4}}, "r²SCAN relaxation volume": 17.6, "in r²SCAN": {"parts": [{"part": "Al interstitial", "neighbours": {"Al": "2 at 2.51, 1 at 2.63, 1 at 2.70", "Au": "2 at 2.57, 1 at 2.62, 2 at 2.66, 1 at 2.69"}}]}, "structure": {"elements, in order": "Al49Au48", "positions": [[5.8658, 2.5663, -1.0596], [13.3439, 0.9, -5.2073], [6.0421, 2.5663, -5.0788], [2.9074, 0.8496, -2.0245], [6.0791, 2.5669, -7.7084], [13.6109, 0.8428, -11.542], [3.9377, 2.565, -10.634], [3.1599, 0.8489, -8.4209], [12.189, 2.5642, -1.1065], [7.2012, 0.3432, -5.1888], [10.0024, 2.5645, -4.2365], [9.2512, 0.8229, -2.0247], [12.4415, 2.5644, -7.4992], [7.2843, 0.8192, -11.5623], [10.2926, 2.5642, -10.6141], [9.4714, 0.8807, -8.3738], [12.2146, 5.97, -1.1343], [7.1936, 4.7934, -5.1887], [9.9552, 6.0009, -4.3324], [9.2494, 4.3058, -2.0273], [12.437, 5.9541, -7.449], [6.7888, 4.3109, 1.1272], [9.7505, 5.9709, 2.0382], [9.4718, 4.2488, -8.3763], [12.2225, 9.3248, -1.1931], [7.0455, 7.7527, -5.2076], [9.9822, 9.3724, -4.2978], [9.2788, 7.735, -2.0193], [11.9534, 9.4247, 5.2209], [6.791, 7.7072, 1.1239], [9.7572, 9.3885, 2.0443], [9.0282, 7.7589, 4.2221], [5.869, 5.9649, -1.1237], [13.3457, 4.2313, -5.2094], [16.3344, 6.0006, -4.2994], [2.9078, 4.2805, -2.0218], [6.1379, 6.0646, -7.5391], [13.1196, 4.2868, 1.1424], [16.0662, 6.0173, 2.0462], [3.1595, 4.2808, -8.4203], [5.8603, 9.4375, -1.105], [13.3659, 7.6828, -5.2174], [16.3274, 9.4199, -4.3049], [15.6058, 7.6315, -2.123], [5.6381, 9.4221, 5.2087], [13.1269, 7.6402, 1.1394], [16.04, 9.3902, 2.0125], [15.3627, 7.6547, 4.3225], [16.1352, 2.5656, -4.2595], [1.9666, 2.5622, -0.0991], [4.6232, 0.7798, -6.2708], [5.2563, 0.8513, -3.2038], [2.2178, 2.5634, -6.5121], [4.3551, 0.8366, 0.1527], [14.2204, 2.5654, -9.4967], [5.5272, 0.8067, -9.5764], [8.2994, 2.5674, -0.0551], [10.9002, 0.9032, -6.1932], [7.6666, 2.5614, -3.0215], [11.5838, 0.8096, -3.1976], [8.4165, 2.57, -6.3371], [10.694, 0.8578, 0.1405], [7.9147, 2.5635, -9.5264], [11.8536, 0.833, -9.5269], [8.3074, 5.9987, -0.1326], [10.9025, 4.2271, -6.1943], [7.641, 6.0575, -3.0472], [11.5831, 4.3205, -3.1988], [8.6399, 6.1321, -6.643], [10.6956, 4.2722, 0.1384], [7.4045, 6.0038, 3.163], [11.8535, 4.2962, -9.5292], [8.2896, 9.4314, -0.1132], [10.972, 7.7238, -6.2341], [7.6404, 9.3948, -3.1215], [11.6012, 7.6615, -3.2144], [8.5509, 9.4131, -6.4883], [10.7052, 7.6787, 0.1403], [7.3891, 9.4278, 3.1683], [11.3618, 7.6613, 3.1454], [14.6339, 5.9838, -0.1435], [4.6204, 4.3513, -6.2711], [13.9663, 5.96, -3.1742], [5.2574, 4.2775, -3.2023], [14.8663, 5.9646, -6.4573], [4.3527, 4.2941, 0.1539], [13.7242, 5.993, 3.2218], [5.5272, 4.3229, -9.577], [14.7231, 9.2544, -0.2976], [17.2846, 7.7131, -6.2049], [13.9816, 9.3875, -3.18], [5.2776, 7.729, -3.2009], [14.8846, 9.3869, -6.4762], [17.0581, 7.6677, 0.1092], [13.7251, 9.3346, 3.2971], [5.0238, 7.7286, 3.1278], [13.9061, 2.5658, -3.0736]]}}, {"defect": "Al on Au's site and Au interstitial, which the Al interstitial can turn into", "stoichiometric": {"effective formation energy, eV": {"r²SCAN": 1.98, "PBEsol": 2.0, "RPBE": 1.74}, "log10 of its share of the sites at 400 °C": {"r²SCAN": -13.6, "PBEsol": -13.6, "RPBE": -11.9}}, "0.2 at.% more Al": {"effective formation energy, eV": {"r²SCAN": 1.55, "PBEsol": 1.51, "RPBE": 1.39}, "log10 of its share of the sites at 400 °C": {"r²SCAN": -11.8, "PBEsol": -11.5, "RPBE": -10.6}}, "0.2 at.% more Au": {"effective formation energy, eV": {"r²SCAN": 2.53, "PBEsol": 2.48, "RPBE": 2.29}, "log10 of its share of the sites at 400 °C": {"r²SCAN": -16.0, "PBEsol": -15.7, "RPBE": -13.9}}, "r²SCAN relaxation volume": 22.1, "in r²SCAN": {"parts": [{"part": "Al on Au's site", "site's multiplicity and symmetry": "2, m", "neighbours": {"Au": "1 at 2.49, 2 at 2.71, 1 at 2.73", "Al": "2 at 2.78, 1 at 2.82, 1 at 3.09"}, "Bader charge": 1.65, "Bader volume": 9.0}, {"part": "Au interstitial", "neighbours": {"Al": "2 at 2.45, 1 at 2.47, 1 at 2.49, 1 at 3.01", "Au": "1 at 2.78, 2 at 2.85"}, "Bader charge": -1.97, "Bader volume": 26.3}], "the parts' distances from each other, from an antisite's lattice site": [2.32], "other atoms far off any site, with that distance": [["Al", 0.7], ["Al", 0.7]]}}, {"defect": "Al interstitial", "stoichiometric": {"effective formation energy, eV": {"r²SCAN": 2.03, "PBEsol": 2.08, "RPBE": 1.78}, "log10 of its share of the sites at 400 °C": {"r²SCAN": -13.7, "PBEsol": -13.9, "RPBE": -11.9}}, "0.2 at.% more Al": {"effective formation energy, eV": {"r²SCAN": 1.6, "PBEsol": 1.6, "RPBE": 1.43}, "log10 of its share of the sites at 400 °C": {"r²SCAN": -11.9, "PBEsol": -11.8, "RPBE": -10.6}}, "0.2 at.% more Au": {"effective formation energy, eV": {"r²SCAN": 2.59, "PBEsol": 2.57, "RPBE": 2.34}, "log10 of its share of the sites at 400 °C": {"r²SCAN": -16.0, "PBEsol": -16.0, "RPBE": -13.9}}, "r²SCAN relaxation volume": 18.6, "in r²SCAN": {"parts": [{"part": "Al interstitial", "neighbours": {"Au": "1 at 2.54, 2 at 2.59, 1 at 2.68, 1 at 2.89, 1 at 2.92", "Al": "1 at 2.59, 1 at 2.66, 1 at 2.70, 1 at 2.93"}, "Bader charge": 1.73, "Bader volume": 7.4}], "dumbbell": "Al and Al share Al's site, 2.70 Å apart along about ⟨010⟩.", "other atoms far off any site, with that distance": [["Al", 1.5]]}}, {"defect": "Au interstitial", "stoichiometric": {"effective formation energy, eV": {"r²SCAN": 1.83, "PBEsol": 1.65, "RPBE": 1.64}, "log10 of its share of the sites at 400 °C": {"r²SCAN": -11.8, "PBEsol": -10.6, "RPBE": -10.3}}, "0.2 at.% more Al": {"effective formation energy, eV": {"r²SCAN": 2.26, "PBEsol": 2.13, "RPBE": 1.99}, "log10 of its share of the sites at 400 °C": {"r²SCAN": -13.6, "PBEsol": -12.7, "RPBE": -11.6}}, "0.2 at.% more Au": {"effective formation energy, eV": {"r²SCAN": 1.27, "PBEsol": 1.16, "RPBE": 1.08}, "log10 of its share of the sites at 400 °C": {"r²SCAN": -9.4, "PBEsol": -8.5, "RPBE": -8.3}}, "r²SCAN relaxation volume": 21.7, "in r²SCAN": {"parts": [{"part": "Au interstitial", "neighbours": {"Al": "2 at 2.43, 1 at 2.51, 1 at 2.61", "Au": "3 at 2.76, 1 at 2.85, 2 at 2.87"}, "Bader charge": -1.66, "Bader volume": 22.5}]}, "structure": {"elements, in order": "Al48Au49", "positions": [[13.3741, 0.8574, -5.2075], [3.6278, 2.5282, -4.326], [2.9604, 0.8595, -2.0158], [6.1272, 2.5417, -7.5117], [13.634, 0.8431, -11.5451], [3.9043, 2.5638, -10.6374], [3.1269, 0.8554, -8.3861], [12.204, 2.5891, -1.1146], [7.0234, 0.8599, -5.2643], [10.0278, 2.5748, -4.3172], [9.2597, 0.8904, -2.0383], [12.4569, 2.5371, -7.4697], [7.2277, 0.728, -11.4804], [10.315, 2.5579, -10.573], [9.5027, 0.8164, -8.3859], [12.2029, 5.9594, -1.1149], [7.0361, 4.274, -5.3001], [10.0284, 5.974, -4.3158], [9.2702, 4.2739, -2.0644], [12.4565, 6.0124, -7.4707], [6.8517, 4.2741, 1.3231], [9.8215, 5.9921, 2.1139], [9.463, 4.275, -8.3952], [12.2174, 9.3989, -1.133], [7.0235, 7.6899, -5.2636], [9.9714, 9.3461, -4.2321], [9.2591, 7.66, -2.0386], [11.9411, 9.3635, 5.213], [6.735, 7.8234, 1.2081], [9.7068, 9.3898, 2.0202], [9.0082, 7.7324, 4.3019], [5.7872, 6.4775, -1.1773], [13.3652, 4.2757, -5.1941], [16.2853, 6.0248, -4.3264], [2.9454, 4.2761, -2.0612], [6.1279, 6.0087, -7.5109], [13.1035, 4.2749, 1.1451], [16.0716, 5.987, 2.0505], [3.1228, 4.2751, -8.4205], [5.8577, 9.4455, -1.1323], [13.374, 7.6916, -5.2073], [16.2855, 9.4187, -4.3227], [15.6203, 7.6914, -2.0153], [5.6405, 9.4108, 5.2103], [13.1395, 7.707, 1.1429], [16.0558, 9.4639, 2.1124], [15.2947, 7.6956, 4.3022], [5.7916, 2.0671, -1.178], [1.9617, 2.5658, -0.1375], [4.5945, 0.8474, -6.2387], [13.9795, 2.546, -3.1242], [5.2587, 0.8186, -3.3063], [2.2087, 2.5847, -6.4811], [4.2771, 0.7435, 0.273], [14.2008, 2.5564, -9.4923], [5.4974, 0.838, -9.4995], [8.3615, 2.3492, 0.0504], [10.9382, 0.8572, -6.1925], [7.6679, 2.4961, -3.2749], [11.6123, 0.8817, -3.1766], [8.5593, 2.5576, -6.5053], [10.7454, 0.8264, 0.1293], [7.8941, 2.5177, -9.5038], [11.8571, 0.8013, -9.5457], [8.3593, 6.2007, 0.0504], [10.9539, 4.2749, -6.2416], [7.6685, 6.0531, -3.2743], [11.6227, 4.2741, -3.1966], [8.559, 5.991, -6.503], [10.6561, 4.2742, 0.1375], [7.4003, 6.0316, 3.1835], [11.8643, 4.2749, -9.4931], [8.2901, 9.3942, -0.1608], [10.9377, 7.6907, -6.1925], [7.6391, 9.3864, -3.1312], [11.6119, 7.6694, -3.1764], [8.5313, 9.3784, -6.4612], [10.7447, 7.7218, 0.1285], [7.3936, 9.4507, 3.2231], [11.3631, 7.7494, 3.1422], [14.6225, 5.9851, -0.1373], [4.6121, 4.2754, -6.3113], [13.9778, 6.0041, -3.1238], [5.1839, 4.2791, -3.4187], [14.8697, 5.9657, -6.4828], [4.3131, 4.2751, 0.1801], [13.7072, 5.9941, 3.1946], [5.4991, 4.2758, -9.5408], [14.6146, 9.4307, -0.1167], [17.2559, 7.7028, -6.238], [13.9708, 9.3609, -3.1215], [5.2593, 7.7292, -3.305], [14.8669, 9.4156, -6.5032], [16.9393, 7.8075, 0.2728], [13.7233, 9.4244, 3.2131], [5.0043, 7.7113, 3.1883], [6.8135, 4.2737, -1.1859]]}}, {"defect": "Au interstitial", "stoichiometric": {"effective formation energy, eV": {"r²SCAN": 1.93, "PBEsol": 1.79, "RPBE": 1.72}, "log10 of its share of the sites at 400 °C": {"r²SCAN": -12.0, "PBEsol": -11.1, "RPBE": -10.4}}, "0.2 at.% more Al": {"effective formation energy, eV": {"r²SCAN": 2.36, "PBEsol": 2.27, "RPBE": 2.07}, "log10 of its share of the sites at 400 °C": {"r²SCAN": -13.9, "PBEsol": -13.2, "RPBE": -11.7}}, "0.2 at.% more Au": {"effective formation energy, eV": {"r²SCAN": 1.38, "PBEsol": 1.3, "RPBE": 1.16}, "log10 of its share of the sites at 400 °C": {"r²SCAN": -9.7, "PBEsol": -9.0, "RPBE": -8.4}}, "r²SCAN relaxation volume": 22.9, "in r²SCAN": {"parts": [{"part": "Au interstitial", "neighbours": {"Al": "1 at 2.47, 2 at 2.50, 1 at 2.54", "Au": "1 at 2.71, 1 at 2.78, 1 at 2.83, 1 at 2.85, 1 at 3.00"}, "Bader charge": -1.5, "Bader volume": 22.9}], "dumbbell": "Au and Al share Al's site, 2.47 Å apart.", "other atoms far off any site, with that distance": [["Al", 1.32]]}}], "run_times": ["r²SCAN relaxation of the crystal, and its stresses in each functional, in our DFT code (8 atoms): 270 s on 16 vCPUs (AMD EPYC).", "r²SCAN relaxation in our DFT code, 4 runs (96 to 97 atoms): 26 to 43 s each on 16 vCPUs (AMD EPYC, Intel Xeon).", "r²SCAN single point, with a search for lower electronic states, in our DFT code, 7 runs (95 to 97 atoms): 17 to 20 s each on one H100.", "PBEsol single point, with a search for lower electronic states, in our DFT code, 8 runs (95 to 97 atoms): 12 to 16 s each on one H100.", "RPBE single point, with a search for lower electronic states, in our DFT code, 10 runs (95 to 97 atoms): 13 to 17 s each on one H100.", "r²SCAN vibrations in our DFT code, 2 runs (96 atoms): 24 s each on one H100.", "search for forms on a learned potential, 6 runs (95 to 97 atoms): 29 to 272 s each on 16 vCPUs (AMD EPYC, Intel Xeon).", "r²SCAN single points on proposed structures in our DFT code, 7 runs (95 to 97 atoms): 8 to 15 s each on one H100.", "r²SCAN relaxation in our DFT code, 12 runs (95 to 97 atoms): 8 to 11 s each on one H100.", "r²SCAN single point, with a search for lower electronic states, in our DFT code, 7 runs (95 to 97 atoms): 206 to 1,942 s each on 16 vCPUs (AMD EPYC, Intel Xeon).", "PBEsol single point, with a search for lower electronic states, in our DFT code, 6 runs (95 to 97 atoms): 112 to 455 s each on 16 vCPUs (AMD EPYC, Intel Xeon).", "RPBE single point, with a search for lower electronic states, in our DFT code, 4 runs (95 to 96 atoms): 79 to 314 s each on 16 vCPUs (AMD EPYC).", "r²SCAN vibrations, for some of the atoms, in our DFT code, 24 runs (95 to 97 atoms): 78 to 123 s each on one H100."]}